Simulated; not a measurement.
{"formula": "V16SiC4", "space_group": "C2/m", "property": "plasma frequency and Fermi velocity", "method": {"name": "r²SCAN", "program": "The DFT code and BoltzTraP2 26.3.1", "known_error": "In our tests on 28 metals, its plasma frequencies missed the measured ones by 13% in the median and were mostly too high, most of all in the magnets Fe and FeSn, at 1.7 and 2.6 times the measured."}, "notes": ["BoltzTraP2 interpolated the bands from 5213 irreducible k-points. The sums over the Fermi surface are at 300 K, without spin–orbit coupling. The plasma frequency is Drude's, unscreened. All electrons are taken to have one mean free path λ, which isn't calculated. Correlations that make electrons heavier are left out."], "structure": {"cell": {"a": 10.301, "b": 7.942, "c": 6.643, "beta": 117.51}, "sites": [["V", "4g", 0, 0.3235, 0], ["V", "4i", 0.1122, 0, 0.2225], ["V", "4i", 0.28, 0, 0.7041], ["V", "4i", 0.371, 0, 0.2397], ["V", "8j", 0.1155, 0.2807, 0.4591], ["V", "8j", 0.145, 0.1578, 0.8718], ["Si", "2c", 0, 0, 0.5], ["C", "8j", 0.2112, 0.2254, 0.2203]], "relaxed_in": "r²SCAN", "starting_structure": "a guess, made by putting other elements into another crystal's structure, and relaxing or resizing it with learned potentials"}, "values": {"plasma_frequency_eV": 2.07, "rms_fermi_velocity_1e5_m_per_s": 1.7, "resistivity_times_mean_free_path_1e-16_ohm_m2": 21.5, "lowest_plasma_frequency_eV": 1.86, "highest_plasma_frequency_eV": 2.42, "resistivity_times_mean_free_path_along_best_axis_1e-16_ohm_m2": 16.7, "resistivity_times_mean_free_path_along_worst_axis_1e-16_ohm_m2": 25.5}, "ground_state": {"method": "r²SCAN", "program": "dft", "energy_above_hull_meV_per_atom": 36, "magnetic_order": "none"}, "notes_on_the_results": {"notes": ["The plasma frequency is 2.42 eV at 7° from c, 1.89 at 7° from the normal to the bc plane and 1.86 along b, with a root mean square of 2.07. On their own k-mesh, these sums have 0.65 states per eV and atom at the Fermi level.", "The resistivity times λ is 16.7 × 10⁻¹⁶ Ω m² along c, 24.7 normal to the bc plane and 25.5 along b, with a harmonic mean of 21.5."]}, "run_times": {"this_property": ["r²SCAN single point with band energies, 15 runs (21 atoms, 180 k-points): from 17 s (bands at 88 k-points) to 1.9 min (bands at 895 k-points) on 16 vCPUs (AMD EPYC), summing to 14 min.", "BoltzTraP2, band interpolation and Boltzmann transport, 4 runs (21 atoms, 11 bands): from 6 s (88 irreducible k-points) to 18 s (1,791 irreducible k-points) on 4 vCPUs (AMD EPYC), summing to 37 s.", "BoltzTraP2, band interpolation and Boltzmann transport (21 atoms, 11 bands, 5,213 irreducible k-points): 72 s on 32 vCPUs (Intel Xeon).", "Together these used 4.4 vCPU-hours."]}}